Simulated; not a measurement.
{"series": "Adsorption of Cl2 on hydroxylated (0001) faces of semiconductors", "what_changes": "the compound", "about": "These values are gathered from the members' own records, and the series may have further members that aren't given here. A pair of members is compared in the methods that have both. The methods disagree on it if two put it in opposite orders, each by more than any stated margin, and it's otherwise too close to tell if one is within that margin. Signs are counted likewise. A percentage is null where the mean size is within the margin. Agreement between methods doesn't show that they're right.", "quantities": [{"quantity": "adsorption energy, in eV", "methods_and_checks": ["Plane-wave PAW DFT, with one adsorbate in a periodic slab's cell. A learned potential proposed the poses, r²SCAN+rVV10 relaxed the best, and the other functionals took its lowest structure, which they relaxed again on metals and left as it was elsewhere, so another form may be lower in them. Each value is for the lowest structure found in which the adsorbate stays whole, counted from the clean slab and the free adsorbate, and is negative for binding. A member that reacted in every start, or in effect in its lowest structure, is missing. Reactions weren't searched for and no barrier was calculated, so a member with no remark on a lower product may be only metastable too. Members can also differ in their cell, as each one's coverage shows, and unlike surfaces in their slab's thickness and in how fully they're ended."], "members": [{"member": "4H-SiC(0001), with one OH on each top Si atom", "note": "1.0 per nm²; no bond to the surface; its class is unchecked against measurements", "r²SCAN+rVV10": -0.27, "rev-vdW-DF2": -0.23, "RPBE-D3": -0.21, "HSE06-D3": -0.24, "ωB97M-V": -0.23}, {"member": "GaN(0001), with OH on three in four of the top Ga atoms and H₂O on the rest", "note": "1.0 per nm²; Cl partly bonded to the surface's O at 2.31 Å, hydrogen-bonded; counted from a metastable form of the clean slab; its class is unchecked against measurements", "r²SCAN+rVV10": -0.43, "rev-vdW-DF2": -0.42, "RPBE-D3": -0.3, "HSE06-D3": -0.35, "ωB97M-V": -0.17}, {"member": "hydroxylated wurtzite ZnO(0001), with 5.6 bridging OH per nm²", "note": "0.9 per nm²; Cl bonded to the surface's O at 1.94 Å, with 1 Cl–Cl bond much stretched, with 2 Zn–O bonds of the slab opened; the search also met a lower product of a reaction, at -2.29 eV in r²SCAN+rVV10; its class is unchecked against measurements; its own record has a doubt", "r²SCAN+rVV10": -1.21, "rev-vdW-DF2": -1.06, "RPBE-D3": -0.96, "HSE06-D3": -1.0, "ωB97M-V": -0.72}], "agreement": {"margin": 0.05, "all methods": {"on_each_member's_sign": {"agree": 3, "disagree": 0}, "on_each_pair's_order": {"agree": 2, "disagree": 1}}, "rev-vdW-DF2 against r²SCAN+rVV10": {"on_each_member's_sign": {"agree": 3, "disagree": 0}, "on_each_pair's_order": {"agree": 3, "disagree": 0}, "mean_difference": 0.0667, "mean_absolute_difference_as_percent_of_the_mean_size": 10.5, "mean_absolute_difference_in_changes_between_members_as_percent_of_their_mean_size": 14.9}, "RPBE-D3 against r²SCAN+rVV10": {"on_each_member's_sign": {"agree": 3, "disagree": 0}, "on_each_pair's_order": {"agree": 3, "disagree": 0}, "mean_difference": 0.147, "mean_absolute_difference_as_percent_of_the_mean_size": 23.0, "mean_absolute_difference_in_changes_between_members_as_percent_of_their_mean_size": 20.2}, "HSE06-D3 against r²SCAN+rVV10": {"on_each_member's_sign": {"agree": 3, "disagree": 0}, "on_each_pair's_order": {"agree": 3, "disagree": 0}, "mean_difference": 0.107, "mean_absolute_difference_as_percent_of_the_mean_size": 16.8, "mean_absolute_difference_in_changes_between_members_as_percent_of_their_mean_size": 19.1}, "ωB97M-V against r²SCAN+rVV10": {"on_each_member's_sign": {"agree": 3, "disagree": 0}, "on_each_pair's_order": {"agree": 2, "disagree": 1}, "mean_difference": 0.263, "mean_absolute_difference_as_percent_of_the_mean_size": 41.4, "mean_absolute_difference_in_changes_between_members_as_percent_of_their_mean_size": 47.9}}}]}